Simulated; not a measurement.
{"material": "amorphous Si₃N₄ on 4H-SiC(0001), slab 2 of 3", "what": "A dielectric film's permittivity, and the inverse capacitance of its ideal interface, calculated in r²SCAN+rVV10", "check_against_measurements": "Neither the interface capacitance nor the permittivity was checked against measurements on such a channel. On six capacitors the same method's interface capacitance failed its check, doing worse than guessing. So it is only this model interface's, and shouldn't be taken for a real device's.", "starting_cell": "A slab has 16 Å of the channel, at r²SCAN's lattice from VASP, under 13 Å of the insulator, in a cell of 57 Å² with vacuum on both sides. Hydrogen closes the channel's back, and one of its deep planes is held. The film is one small network of tetrahedra, which stands in for the glass but repeats with the cell. Its own bonds all join a cation to an anion, hydrogen closes its top, and the interface is abrupt, with no interlayer. The channel has 7 cut bonds. By our own rule, those of its less electronegative atoms go to the film's anions, and any others to its cations. 16 networks were annealed by switching bonds under a model of springs. The learned potential PET-MAD relaxed 12 of low energy, of which 11 kept their bonds. r²SCAN in our DFT code (PAW, 500 eV) relaxed the lowest 3 of those to 0.04 eV/Å. The runs that made it aren't among those below.", "relaxation": "r²SCAN+rVV10 in our DFT code relaxed that cell again, to 0.01 eV/Å, on r²SCAN's lattice, at which it leaves the channel in slight tension (about 0.6% in Ge), with no spin and with only its lowest 3 Å held. No atom moved more than 0.14 Å. It wasn't searched for unstable modes.", "with_frozen_ions": {"method": "r²SCAN+rVV10, with holes drawn in by a charged sheet over the film. The ions are frozen.", "program": "our DFT code", "no_value": "The gate changed the filling of the film's own levels by more than our limit, which is 2% of the added carriers. That says nothing of a real stack's leakage, since this functional's gaps are too narrow and the levels may belong to the film's cut faces."}, "structure": {"about": "As relaxed above.", "cell_in_the_plane_A": [[8.139, 0.0], [4.069, 7.048]], "symbols": "Si Si Si Si Si Si Si C C C C C C C Si Si Si Si Si Si Si C C C C C C C Si Si Si Si Si Si Si C C C C C C C Si Si Si Si Si Si Si C C C C C C C Si Si Si Si Si Si Si C C C C C C C Si Si Si Si Si Si Si C C C C C C C Si Si Si Si Si Si Si C C C C C C C H H H H H H H Si Si Si Si Si Si Si Si Si Si Si Si Si Si Si Si Si Si Si Si Si Si Si Si Si Si Si Si Si Si N N N N N N N N N N N N N N N N N N N N N N N N N N N N N N N N N N N N N N N N N N H H H H H H H", "positions_A": "8.12 0.08 23.31; 2.33 2.03 23.18; 5.28 0.94 23.43; 4.63 4.00 23.17; 7.53 3.08 23.33; 6.93 6.06 23.25; 9.95 5.01 23.48; 3.52 0.66 22.69; 2.88 3.70 22.63; 5.82 2.64 22.66; 5.19 5.73 22.63; 8.70 1.73 22.63; 8.17 4.73 22.77; 10.48 6.68 22.73; 3.51 0.67 20.80; 2.89 3.70 20.76; 5.82 2.66 20.79; 5.21 5.72 20.76; 8.71 1.70 20.77; 8.16 4.71 20.83; 10.47 6.69 20.82; 1.75 0.35 20.17; 4.07 2.35 20.16; 3.48 5.37 20.14; 6.97 1.32 20.15; 6.40 4.36 20.19; 9.29 3.37 20.14; 8.73 6.37 20.17; 1.75 0.34 18.27; 4.07 2.35 18.27; 3.48 5.37 18.26; 6.97 1.33 18.27; 6.40 4.36 18.29; 9.29 3.36 18.26; 8.72 6.37 18.28; 3.49 0.67 17.64; 2.90 3.69 17.63; 5.82 2.69 17.64; 5.24 5.71 17.64; 8.72 1.68 17.64; 8.13 4.70 17.64; 10.46 6.71 17.63; 3.49 0.67 15.75; 2.91 3.69 15.75; 5.81 2.69 15.76; 5.23 5.71 15.76; 8.72 1.68 15.75; 8.14 4.70 15.75; 10.46 6.71 15.75; 0.00 0.00 15.13; 2.33 2.01 15.13; 5.23 1.01 15.13; 4.65 4.03 15.13; 7.56 3.02 15.13; 6.98 6.04 15.13; 9.88 5.03 15.12; 4.07 7.05 13.24; 2.33 2.01 13.24; 5.23 1.01 13.24; 4.65 4.03 13.24; 7.56 3.02 13.24; 6.98 6.04 13.24; 9.88 5.03 13.24; 3.49 0.67 12.60; 2.91 3.69 12.60; 5.81 2.69 12.60; 5.23 5.71 12.60; 8.72 1.68 12.60; 8.14 4.70 12.60; 10.46 6.71 12.60; 3.49 0.67 10.72; 2.91 3.69 10.72; 5.81 2.69 10.72; 5.23 5.71 10.72; 8.72 1.68 10.72; 8.14 4.70 10.72; 10.46 6.71 10.72; 1.74 0.34 10.09; 4.07 2.35 10.09; 3.49 5.37 10.09; 6.98 1.34 10.09; 6.39 4.36 10.09; 9.30 3.36 10.09; 8.72 6.38 10.09; 1.74 0.34 8.20; 4.07 2.35 8.20; 3.49 5.37 8.20; 6.98 1.34 8.20; 6.39 4.36 8.20; 9.30 3.36 8.20; 8.72 6.38 8.20; 3.49 0.67 7.60; 2.91 3.69 7.60; 5.81 2.69 7.60; 5.23 5.71 7.60; 8.72 1.68 7.60; 8.14 4.70 7.60; 10.46 6.71 7.60; 3.49 0.67 6.50; 2.91 3.69 6.50; 5.81 2.68 6.50; 5.23 5.71 6.50; 8.72 1.68 6.50; 8.14 4.70 6.50; 10.46 6.71 6.50; 10.07 5.03 31.37; 2.65 0.79 36.32; 7.16 1.07 28.74; 4.44 1.61 30.21; 3.18 3.34 25.65; 3.96 3.25 37.15; 10.64 6.08 34.24; 6.97 1.67 25.78; 6.10 3.43 32.97; 6.95 0.67 31.75; 8.68 3.54 29.89; 7.88 5.52 34.89; 8.45 5.86 28.89; 3.15 2.70 32.68; 5.05 1.48 34.93; 3.49 0.78 27.52; 7.72 1.09 36.19; 1.71 0.52 25.49; 6.73 3.55 36.67; 7.33 2.03 39.06; 10.04 6.32 26.28; 5.18 3.13 27.84; 4.49 5.50 32.44; 5.83 4.60 30.08; 6.07 4.52 25.56; 9.63 3.28 35.35; 1.54 0.64 30.48; 5.00 5.66 35.73; 4.95 6.22 27.84; 8.46 3.09 32.95; 6.83 3.54 38.39; 6.62 5.14 36.03; 10.29 4.86 25.30; 3.68 0.45 29.20; 8.20 0.52 25.04; 6.55 0.57 35.02; 9.78 5.04 29.64; 9.55 5.03 35.13; 4.89 3.20 29.53; 5.48 4.69 27.18; 10.11 6.42 32.53; 3.32 4.29 31.98; 4.61 3.90 24.87; 1.86 0.43 27.15; 1.75 2.62 33.76; 3.75 2.48 27.10; 4.19 5.52 34.18; 8.63 6.40 27.24; 6.53 2.08 27.48; 4.69 2.52 33.54; 7.24 3.24 25.09; 7.10 0.85 37.80; 5.30 2.63 36.25; 7.37 4.50 29.31; 5.83 4.66 31.80; 8.68 1.80 29.52; 7.43 4.26 33.77; 6.14 0.92 30.22; 2.39 2.01 24.90; 1.06 0.28 36.02; 3.04 1.55 31.33; 8.10 2.76 36.02; 0.42 0.05 31.75; 8.95 3.76 31.53; 2.64 2.53 36.35; 7.12 2.14 32.56; 11.42 6.69 27.61; 6.58 6.08 24.94; 4.01 4.95 36.94; 5.33 6.18 29.52; 3.78 0.26 35.07; 5.63 0.72 25.18; 6.17 0.44 37.82; 6.90 4.41 38.89; 3.72 5.57 37.68; 8.77 2.06 39.45; 6.52 1.64 40.24; 3.96 2.89 38.58; 3.18 0.39 37.65"}, "run_times": ["r²SCAN+rVV10 relaxation of the stack in our DFT code (184 atoms): 142 s on 32 vCPUs (AMD EPYC).", "r²SCAN+rVV10 gating of the stack in our DFT code, with no result: 515 s on 16 vCPUs (AMD EPYC)."]}